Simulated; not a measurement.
{"material": "R-3c FeBO₃(0001) on P-3m1 SrMg₂Bi₂(0001)", "family": "junctions of semiconductors and insulators", "design": {"substrate": "SrMg2Bi2", "film": "FeBO3", "fit": 1}, "method": "One abrupt interface between two stoichiometric slabs in vacuum, at 0 K, with the film strained to the substrate. Indices are on the axes of each space group's standard setting. Each crystal was relaxed beforehand in r²SCAN+rVV10 in VASP. The learned potential PET-MAD ranked its faces and endings, and with D3 chose the arrangement, and but for magnetic metals and some other magnets set the film's thinning and inner displacements and each slab's far face, which DFT holds as they are. r²SCAN+rVV10 in our DFT code (PAW, 480 eV, dipole correction) relaxed up to 6 Å on each side of the interface, and the same atoms of each slab alone, for up to three pairs of endings. The values are those of the pair with the highest work of separation less the cost of its two cuts, which is the potential's less what the bare slabs gain in DFT. Band edges are those of the unstrained bulk crystals in HSE06, plus any spin–orbit shift, lined up by the atoms' potentials in each slab's middle, and followed to the interface along any field there. The spin–orbit shifts of SrMg₂Bi₂ are HSE06's own, on that build. They're how far the whole zone's edges move, against the mean potential, when the coupling is turned on.", "check_against_measurements": {"summary": "The valence offsets were compared with published measurements on 103 pairs, whatever face was measured, and the conduction offsets on 40, many of them derived from measured gaps. They were 0.91 and 0.93 eV off (root mean square). Half of the valence offsets were within 0.38 eV, but 19 missed by over 1 eV, and the worst by 3.9 eV. Sorted afterwards, those with a face that is said to be made neutral by a partly filled plane, or with a warning of a field, did no better than predicting no change, and those with a gap of over 6 eV were about 1.2 eV off. The work and the dipole are unchecked. About a fifth of the library was added after this comparison: most of its magnets, ordered alloys and semimetals, every crystal of over 24 atoms, and those with Pr, Nd or a noble gas.", "properties": {"valence offset": {"bar": "missed, with a mean error in a change of 0.92 eV, against a bar of 0.35 and 1.76 for predicting no change", "least_change_taken_as_resolved": "0.95 eV"}, "conduction offset": {"bar": "missed, with a mean error in a change of 0.70 eV, against a bar of 0.35 and 1.42 for predicting no change", "least_change_taken_as_resolved": "0.95 eV"}}}, "known_limit": "Our DFT code often warns that a k-mesh, which is shifted off Γ, lacks the crystal's symmetry. For 107 bulk crystals with that warning, the HSE06 gaps were within 0.1 eV of VASP's. Its effect on the slabs is untested.", "warnings": ["HSE06 can miss a magnet's gap by over 1 eV. It makes those of iron(III)'s and chromium(III)'s oxides too wide, and those of manganese(II)'s compounds too narrow.", "Nothing tests how far the two crystals would react in time, or whether this interface could be grown. Other faces, endings or oxygen contents can give very different values."], "caution": "Some of these results are doubtful; see the notes after them.", "substrate": {"formula": "SrMg2Bi2", "space_group": "P-3m1", "lattice_lengths_A": [4.796, 4.796, 7.939], "face": "(0001)", "cells_in_the_ending": 1, "outer_planes_before_relaxing": "Mg, Bi at 1.0 Å, Sr at 3.0 Å", "on_the_relaxed_bare_face": "each element's outermost atom lies at a depth of 0.0 Å for Mg, 0.6 Å for Bi and 2.7 Å for Sr", "hse06_gap_eV": 0.48, "r2scan_rvv10_gap_without_spin_orbit_coupling_eV": 1.14, "spin_orbit_coupling_included": true, "bare_ionisation_energy_eV": 3.39, "bare_electron_affinity_eV": 2.91}, "film": {"formula": "FeBO3", "space_group": "R-3c", "lattice_lengths_A": [4.614, 4.614, 14.378], "face": "(0001)", "cells_in_the_ending": 2, "outer_planes_before_relaxing": "BO₃, Fe₂ at 1.2 Å, B₂O₆ at 2.4 Å", "on_the_relaxed_bare_face": "each element's outermost atom lies at a depth of 0.0 Å for O, 0.0 Å for B and 1.1 Å for Fe", "space_group_note": "The group is that without the spins. The cell was relaxed in a magnetic order of lower symmetry.", "note": "The lattice lengths are the unstrained crystal's, and the bare levels the strained film's.", "hse06_gap_eV": 3.73, "r2scan_rvv10_gap_without_spin_orbit_coupling_eV": 1.78, "spin_orbit_coupling_included": false, "bare_ionisation_energy_eV": 9.0, "bare_electron_affinity_eV": 5.26}, "fit": "2 cells of FeBO₃(0001) on 2 of SrMg₂Bi₂(0001), with [11-20] along [11-20], in 39.8 Å² and 110 atoms; the film is strained by +3.9% and +3.9% in the plane and −2.1% along its normal", "values": {"valence_offset_eV": -3.04, "conduction_offset_eV": 0.21, "work_of_separation_J_per_m2": 1.36, "shortest_distance_across_A": 1.97, "interface_dipole_eV": 2.56, "alignment": "straddling (type I), with the lower conduction edge in SrMg₂Bi₂ and the higher valence edge in SrMg₂Bi₂"}, "standard_errors": {}, "definitions": {"valence_offset_eV": "The film's valence edge less the substrate's.", "conduction_offset_eV": "The film's conduction edge less the substrate's.", "work_of_separation_J_per_m2": "The energy to part the interface into two relaxed slabs, with the film still strained.", "shortest_distance_across_A": "The shortest distance between an atom of the substrate and one of the film.", "interface_dipole_eV": "How far joining raises the film's levels against the substrate's, from where a common vacuum level puts them."}, "search": ["the learned potential PET-MAD, with D3's dispersion, relaxed 32 placings, and has a work of separation of 1.27 J/m² for this one", "SrMg₂Bi₂ ends, before relaxing and in one cell of its face, in Mg, Bi at 1.0 Å, Sr at 3.0 Å", "FeBO₃(0001) is made neutral by a partly filled outer plane, and ends, before relaxing and in 2 cells of its face, in BO₃, Fe₂ at 1.2 Å, B₂O₆ at 2.4 Å", "the potential has no spin, and was given Ga in place of Fe"], "other_endings": [], "bonding": "shortest distance across 1.97 Å (O–Mg, the film's atom first); contacts within 1.17 times their covalent radii and 0.7 Å of both atoms' shortest: O–Mg 7.5 per nm² at 1.97–2.01 Å", "magnetism": ["bulk FeBO₃ is antiferromagnetic, with 4.1 µB on Fe, which came lowest from 6 collinear starts in VASP's r²SCAN before it was relaxed, by 56 meV for each magnetic atom; longer and non-collinear orders weren't tried, and the real crystal's may differ", "in our DFT code's spheres, which differ from VASP's, its magnetic atoms nearest the interface have 3.5 to 3.7 µB on Fe, against 3.6 µB on Fe at the bare face; inside the slab they have 3.9 to 4.0 µB on Fe", "FeBO₃'s cells are counted as magnetic ones, and its slab's moments needn't cancel", "with spins started as in the bulk, the joined cell has 1.6 µB, and its parts 0.0"], "moments_of_the_structures_atoms_bohr_magnetons": [0.0, 0.0, 0.0, 0.0, 0.0, 0.0, 0.0, 0.0, 0.01, 0.01, 0.01, 0.05, 0.02, 0.3, 0.0, 0.0, 0.0, 0.0, 0.0, 0.0, 0.0, 0.0, 0.0, 0.01, 0.0, 0.0, 0.01, 0.0, -0.03, 0.0, 0.01, 0.24, 0.19, 0.19, 3.57, 3.6, -0.0, 0.03, 0.02, 0.03, 0.0, -0.1, 0.01, -0.04, -3.91, -3.88, -0.0, 0.04, -0.0, 0.0, 0.0, -0.01, -0.0, 0.0, 3.94, 3.93, -0.0, -0.0, -0.0, 0.0, -0.0, -0.0, 0.0, -0.0, -3.97, -3.97, 0.0, 0.0, -0.0, 0.0, 0.0, 0.0, -0.0, 0.0, 3.97, 3.97, -0.0, -0.0, -0.0, -0.0, 0.0, -0.0, -0.0, 0.0, -3.96, -3.96, -0.0, 0.01, -0.0, 0.0, 0.0, -0.01, -0.01, -0.0, 3.87, 3.85, -0.0, -0.04, -0.02, -0.01, -0.0, -0.01, -0.01, -0.02, -3.7, -3.54, -0.04, -0.07, -0.01, -0.02], "structure": {"cell_A": [[4.796, 0.0, 0.0], [0.0, 8.307, 0.0], [0.0, 0.0, 56.0]], "symbols": "Mg Bi Sr Bi Mg Mg Bi Sr Bi Mg Mg Bi Sr Bi Mg Mg Bi Sr Bi Mg Mg Bi Sr Bi Mg Mg Bi Sr Bi Mg B O O O Fe Fe B O O O B O O O Fe Fe B O O O B O O O Fe Fe B O O O B O O O Fe Fe B O O O B O O O Fe Fe B O O O B O O O Fe Fe B O O O B O O O Fe Fe B O O O B O O O Fe Fe O O B O", "substrate_atoms": 30, "positions_from_the_learned_potential_A": [[2.4, 1.39, 7.31], [4.8, 2.77, 7.88], [0.0, 0.0, 10.01], [2.4, 1.38, 12.04], [4.8, 2.77, 13.0], [2.4, 1.38, 14.99], [4.8, 2.77, 15.95], [0.0, 0.0, 17.96], [2.4, 1.38, 19.98], [4.8, 2.77, 20.94], [2.4, 1.38, 22.93], [4.8, 2.77, 23.89], [0.05, 8.15, 25.88], [2.44, 1.44, 27.14], [3.66, 2.92, 29.22], [4.79, 5.54, 7.31], [2.4, 6.92, 7.88], [2.4, 4.16, 10.01], [4.8, 5.54, 12.04], [2.4, 6.92, 13.0], [4.8, 5.54, 14.99], [2.4, 6.92, 15.95], [2.4, 4.15, 17.96], [4.8, 5.54, 19.98], [2.4, 6.92, 20.94], [4.8, 5.54, 22.93], [2.4, 6.92, 23.89], [2.25, 4.36, 26.07], [0.04, 5.69, 28.84], [2.4, 7.55, 29.03], [3.47, 0.58, 48.62], [3.94, 7.55, 48.61], [4.31, 1.66, 48.69], [2.13, 0.78, 48.55], [3.71, 6.47, 47.22], [0.98, 1.81, 47.64], [3.74, 3.51, 46.56], [0.67, 6.39, 46.44], [3.04, 4.76, 46.65], [2.63, 7.71, 46.21], [1.26, 7.65, 46.31], [3.04, 2.36, 46.33], [0.48, 0.48, 46.28], [0.36, 3.51, 46.64], [1.3, 4.82, 45.32], [3.63, 0.85, 45.21], [1.27, 2.14, 44.11], [4.39, 7.45, 44.1], [1.97, 0.94, 44.09], [2.3, 6.22, 44.12], [3.69, 6.24, 44.1], [1.97, 3.35, 44.14], [4.38, 5.02, 44.19], [4.68, 2.15, 44.11], [1.28, 7.65, 42.99], [3.68, 3.5, 42.99], [1.28, 4.88, 41.82], [2.98, 7.83, 41.82], [0.57, 6.1, 41.82], [0.29, 0.72, 41.82], [3.68, 0.73, 41.82], [0.59, 3.67, 41.82], [2.97, 1.94, 41.82], [2.69, 4.87, 41.82], [3.68, 6.27, 40.65], [1.28, 2.12, 40.65], [3.68, 3.5, 39.47], [1.98, 0.55, 39.47], [4.39, 2.29, 39.47], [4.67, 7.66, 39.47], [1.28, 7.65, 39.47], [4.37, 4.7, 39.47], [1.99, 6.44, 39.47], [2.27, 3.51, 39.47], [3.68, 0.73, 38.3], [1.28, 4.88, 38.3], [3.68, 6.27, 37.13], [0.59, 0.91, 37.13], [2.97, 7.48, 37.13], [2.69, 2.1, 37.13], [1.28, 2.12, 37.13], [2.98, 5.06, 37.13], [0.57, 3.33, 37.13], [0.29, 6.26, 37.13], [1.28, 7.65, 35.95], [3.68, 3.5, 35.95], [1.27, 4.9, 34.78], [4.38, 1.94, 34.82], [1.97, 3.69, 34.78], [2.3, 0.72, 34.81], [3.69, 0.72, 34.86], [1.98, 6.1, 34.76], [4.38, 7.82, 34.81], [4.67, 4.89, 34.75], [1.28, 2.11, 33.8], [3.69, 6.27, 33.68], [1.3, 7.62, 32.51], [2.95, 2.32, 32.62], [0.62, 0.54, 32.6], [0.23, 3.48, 32.46], [3.64, 3.53, 32.49], [0.56, 6.46, 32.43], [2.96, 4.73, 32.36], [2.71, 7.59, 32.5], [3.69, 0.82, 31.69], [1.23, 4.73, 31.33], [1.95, 3.09, 30.28], [4.79, 1.68, 30.31], [1.37, 1.84, 30.33], [2.22, 0.73, 30.41]], "relaxed_positions_A": [[2.4, 1.39, 7.31], [4.8, 2.77, 7.88], [0.0, 0.0, 10.01], [2.4, 1.38, 12.04], [4.8, 2.77, 13.0], [2.4, 1.38, 14.99], [4.8, 2.77, 15.95], [0.0, 0.0, 17.96], [2.4, 1.38, 19.98], [4.8, 2.77, 20.94], [2.4, 1.38, 22.93], [4.8, 2.77, 23.89], [-0.01, 8.14, 25.88], [2.38, 1.54, 27.17], [3.68, 3.09, 29.29], [4.79, 5.54, 7.31], [2.4, 6.92, 7.88], [2.4, 4.16, 10.01], [4.8, 5.54, 12.04], [2.4, 6.92, 13.0], [4.8, 5.54, 14.99], [2.4, 6.92, 15.95], [2.4, 4.15, 17.96], [4.8, 5.54, 19.98], [2.4, 6.92, 20.94], [4.8, 5.54, 22.93], [2.4, 6.92, 23.89], [2.25, 4.49, 26.09], [-0.1, 5.82, 28.61], [2.32, 7.55, 29.05], [3.49, 0.53, 48.7], [3.96, 7.5, 48.69], [4.33, 1.6, 48.77], [2.15, 0.73, 48.63], [3.73, 6.42, 47.29], [1.0, 1.76, 47.71], [3.77, 3.45, 46.64], [0.7, 6.33, 46.52], [3.06, 4.7, 46.73], [2.66, 7.66, 46.28], [1.29, 7.6, 46.39], [3.07, 2.31, 46.41], [0.5, 0.43, 46.36], [0.38, 3.46, 46.72], [1.33, 4.76, 45.39], [3.66, 0.8, 45.29], [1.3, 2.09, 44.18], [4.42, 7.4, 44.17], [2.0, 0.89, 44.16], [2.32, 6.17, 44.2], [3.72, 6.19, 44.18], [2.0, 3.3, 44.22], [4.4, 4.96, 44.27], [4.7, 2.1, 44.18], [1.3, 7.6, 43.07], [3.7, 3.44, 43.07], [1.31, 4.83, 41.9], [3.01, 7.78, 41.9], [0.6, 6.04, 41.89], [0.31, 0.67, 41.89], [3.71, 0.68, 41.9], [0.61, 3.62, 41.9], [3.0, 1.89, 41.89], [2.71, 4.82, 41.89], [3.7, 6.22, 40.72], [1.3, 2.06, 40.72], [3.7, 3.44, 39.55], [2.0, 0.5, 39.55], [4.41, 2.24, 39.55], [4.7, 7.61, 39.55], [1.3, 7.6, 39.55], [4.4, 4.65, 39.55], [2.01, 6.39, 39.55], [2.3, 3.45, 39.55], [3.7, 0.68, 38.38], [1.3, 4.83, 38.38], [3.71, 6.22, 37.2], [0.61, 0.85, 37.2], [3.0, 7.43, 37.2], [2.71, 2.05, 37.2], [1.31, 2.06, 37.2], [3.01, 5.01, 37.2], [0.6, 3.27, 37.2], [0.31, 6.21, 37.2], [1.3, 7.6, 36.03], [3.7, 3.45, 36.03], [1.31, 4.85, 34.86], [4.39, 1.87, 34.89], [2.02, 3.65, 34.86], [2.32, 0.65, 34.87], [3.71, 0.66, 34.89], [1.98, 6.06, 34.82], [4.41, 7.77, 34.86], [4.71, 4.83, 34.84], [1.3, 2.05, 33.8], [3.73, 6.21, 33.69], [1.35, 7.55, 32.45], [2.96, 2.28, 32.61], [0.68, 0.45, 32.55], [0.29, 3.36, 32.56], [3.71, 3.46, 32.58], [0.64, 6.37, 32.34], [3.1, 4.68, 32.44], [2.75, 7.53, 32.4], [3.74, 0.78, 31.63], [1.32, 4.69, 31.51], [1.92, 3.22, 30.24], [4.8, 1.78, 30.24], [1.37, 1.94, 30.26], [2.22, 0.84, 30.23]], "largest_force_eV_per_A": 0.077}, "notes_on_the_results": {"warnings": ["In the slab of FeBO₃, the elements' potentials have shifted from the bulk's by amounts that differ by 0.26 eV, and their mean places its edges.", "Alone, the slab of FeBO₃ has states deep in its gap, as a face that isn't fully reconstructed does. Its bare levels, the dipole and the work may therefore be far from a real surface's, and so may the line-up where the crystals hardly bond.", "The joined cell has next to no gap in r²SCAN, so the offsets depend on how the states there are filled.", "The joined cell has rearranged, moving an atom of Mg in SrMg₂Bi₂ by 1.2 Å, and another search could end elsewhere.", "The comparison with measurements had no search of the whole zone, and took every spin–orbit shift from r²SCAN, so it doesn't test how the edges of SrMg₂Bi₂ are found here."]}, "run_times": ["structure search with the learned potential PET-MAD and D3 (110 atoms): 545 s on 16 vCPUs (AMD EPYC).", "r²SCAN+rVV10 potentials and edges of a bulk crystal in our DFT code, 2 runs (5 to 10 atoms): 5 to 12 s each on 16 vCPUs (AMD EPYC).", "HSE06 band edges of a bulk crystal in our DFT code, 2 runs (5 to 10 atoms): 10 to 19 s each on 16 vCPUs (AMD EPYC).", "r²SCAN+rVV10 relaxation of a slab in our DFT code, 3 runs (30 to 110 atoms): 45 to 1,574 s each on 16 vCPUs (Intel Xeon).", "r²SCAN+rVV10 single point of a slab in our DFT code (110 atoms): 441 s on 60 vCPUs (Intel Xeon).", "r²SCAN+rVV10 single point of a slab in our DFT code, 2 runs (30 to 80 atoms): 37 to 124 s each on 16 vCPUs (Intel Xeon).", "HSE06 band edges of SrMg₂Bi₂, at listed points and over the zone, in our DFT code (5 atoms): 22 s on 16 vCPUs (Intel Xeon).", "HSE06 band edges of SrMg₂Bi₂ over the zone, without and with spin–orbit coupling, each started from r²SCAN, in our DFT code (5 atoms): 219 s on 16 vCPUs (Intel Xeon).", "HSE06 band edges of FeBO₃, at listed points and over the zone, in our DFT code (10 atoms): 21 s on 16 vCPUs (AMD EPYC)."]}